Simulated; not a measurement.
{"formula": "TlCrS2", "space_group": "P2_1/m", "property": "Bader charges", "method": {"name": "r²SCAN, with Bader's analysis of the density", "program": "our DFT code", "known_error": "In our tests on over 100 crystals, our DFT code's and VASP's mean charges of an element differed by 0.01 e in the median, and by about 0.3 e at most, in perchlorates, where our DFT code's match a calculation with all the electrons."}, "notes": ["A Bader charge is not an oxidation state: in a salt it's usually smaller, and in an alloy it also counts how the atoms share the space.", "Our own script averages the atoms' charges, and gives any maximum of the density on a bond between two like atoms of a non-metal or metalloid to those atoms.", "The values leave out spin–orbit coupling.", "The remaining notes are on the crystal's structure and ground state.", "r²SCAN can choose the wrong magnetic order, or give one to a crystal that really has none."], "caution": "The crystal's structure or ground state is in some doubt; see the notes after the results.", "structure": {"cell": {"a": 6.061, "b": 3.582, "c": 7.929, "beta": 90.94}, "sites": [["Tl", "2e", 0.2439, 0.25, 0.4306], ["Cr", "2e", 0.2622, 0.25, 0.9915], ["S", "2e", 0.5869, 0.25, 0.1733], ["S", "2e", 0.9089, 0.25, 0.8447]], "relaxed_in": "r²SCAN", "starting_structure": "a guess, made by putting other elements into another crystal's structure, and relaxing or resizing it with learned potentials"}, "values": {"mean_charges_e": {"Tl": 0.55, "Cr": 1.41, "S": -0.98}, "mean_basin_volumes_Å3": {"Tl": 28.8, "Cr": 9.7, "S": 23.8}}, "ground_state": {"method": "r²SCAN", "program": "our DFT code", "energy_above_hull_meV_per_atom": 8, "magnetic_order": "antiferromagnetic"}, "notes_on_the_results": {"notes": ["The remaining notes are on the crystal's structure and ground state.", "The crystal's relaxation began in space group P-3m1 with 4 atoms in the primitive cell, and didn't keep that symmetry.", "Against the structure on which the magnetic orders were first compared, the lowest one's relaxation strains the crystal by up to 1.6% and shifts atoms by up to 0.55 Å.", "Without a U, the gap in r²SCAN of a compound with moments on an open d shell can be several times too narrow."]}, "run_times": {"this_property": ["Our DFT code, r²SCAN single point with Bader charges (16 atoms, 1,000 k-points, spin-polarised): 3.1 min on 16 vCPUs (Intel Xeon)."]}}